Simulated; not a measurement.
{"formula": "YTi2Al20", "space_group": "Fd-3m", "property": "core-level binding energy in X-ray photoemission", "of": {"line": "Ti 2p3/2"}, "method": {"name": "HSE06 without the valence electrons' spin–orbit coupling, with a core electron lifted to the Fermi level on one atom in a supercell of 46 atoms, and the valence electrons relaxed (ΔSCF)", "program": "dft", "known_error": "In our tests without moments, this calculation in HSE06 missed 25 measured lines of B to Ti by 0.45 eV on average, mostly on the low side."}, "notes": ["The energies are the calculation's own, with no measured line to set their scale. In the supercell, the DFT code's search for a lower state of the electrons was off. Satellites, vibrations and surfaces are left out."], "values": {"binding_energy_from_the_fermi_level_eV": 453.27, "counted_from": "the Fermi level"}, "structure": {"origin_choice": 2, "cell": {"a": 14.566}, "sites": [["Y", "8a", 0.125, 0.125, 0.125], ["Ti", "16d", 0.5, 0.5, 0.5], ["Al", "16c", 0, 0, 0], ["Al", "48f", 0.4864, 0.125, 0.125], ["Al", "96g", 0.0595, 0.0595, 0.3249]], "relaxed_in": "r²SCAN", "starting_structure": "a guess, made by putting other elements into another crystal's structure, and relaxing or resizing it with learned potentials"}, "ground_state": {"method": "r²SCAN", "program": "dft", "energy_above_hull_meV_per_atom": 2, "magnetic_order": "none"}, "notes_on_the_results": {"notes": ["The same calculation in plain r²SCAN gives 455.96 eV. Part of that difference is the core's own, and alike in all of the element's crystals."]}, "run_times": {"this_property": ["HSE06 single point (46 atoms, 3×3×3 k-mesh): 35 s on 16 vCPUs (AMD EPYC).", "HSE06 ΔSCF core-level binding energy from a ground state and a spin-polarised core-hole run (46 atoms, 3×3×3 k-mesh): 9.5 min on 32 vCPUs (Intel Xeon).", "r²SCAN single point (46 atoms, 3×3×3 k-mesh): 13 s on 4 vCPUs (AMD EPYC).", "r²SCAN ΔSCF core-level binding energy from a ground state and a spin-polarised core-hole run (46 atoms, 3×3×3 k-mesh): 28 s on 16 vCPUs (AMD EPYC).", "Together these used 5.4 vCPU-hours."]}}